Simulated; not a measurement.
{"formula": "CsRuTeO6", "space_group": "Imma", "property": "magnetic ground state among collinear orders", "method": {"name": "r²SCAN", "program": "dft", "known_error": "On insulators without a U in our tests, it told rightly whether a magnet has a net moment or is an antiferromagnet in 124 of 135, missed measured ordered moments by 0.4 μB on average, and gave an order to 9 of 22 that really have none. Its competing phases and elements may have used any of our builds. Put on one zero, their energies agreed within 0.13 meV per atom in nine of ten, but about one magnetic run in fifty ended in another state."}, "notes": ["The moments are spins alone, and a site's is that within a sphere whose radius is about 0.4 of its atom's shortest bond. That holds only a third to three quarters of a 4d or 5d ion's spin.", "A label such as O3 counts that element's sites, in the structure's order.", "The values with spin–orbit coupling rest on a further run, with no atom moved and the spins started along c. All the others leave it out.", "The magnetic orders were compared without spin–orbit coupling, which is strong on Ru, and can change which is lowest."], "caution": "Some of these results are doubtful; see the notes after them.", "structure": {"cell": {"a": 7.169, "b": 7.221, "c": 10.174}, "sites": [["Cs", "4e", 0, 0.25, 0.6182], ["Ru", "4c", 0.25, 0.25, 0.25], ["Te", "4a", 0, 0, 0], ["O", "4e", 0, 0.25, 0.3056], ["O", "4e", 0, 0.25, 0.9272], ["O", "16j", 0.1962, 0.0555, 0.1214]], "relaxed_in": "r²SCAN", "starting_structure": "a guess, made by putting other elements into another crystal's structure, and relaxing or resizing it with learned potentials"}, "values": {"magnetic_order": "antiferromagnetic", "kind_of_order_is_decided_in_this_method": true, "net_moment_μB_per_formula_unit": 0.0, "site_moments_μB": {"Ru": [1.36, -1.36], "O3": [0.08, -0.08]}, "with_spin_orbit": {"sizes_of_spin_moments_μB": {"Ru": 1.36}}, "without_it_on_the_same_k_points": {"sizes_of_spin_moments_μB": {"Ru": 1.36}}, "list_of_orders": [{"order": "the ground state's order (spins opposed in all of the Ru–Ru pairs at 3.61 Å, none at 6.22 Å, all at 7.19 Å and none at 7.21 Å)", "energy_meV_per_magnetic_atom": -50}, {"order": "spins opposed in all of the Ru–Ru pairs at 3.61 Å, half at 6.22 Å, half at 7.19 Å and half at 7.21 Å", "energy_meV_per_magnetic_atom": -48}, {"order": "spins opposed in all of the Ru–Ru pairs at 3.61 Å, all at 6.22 Å, none at 7.19 Å and none at 7.21 Å", "energy_meV_per_magnetic_atom": -44}, {"order": "spins opposed in half of the Ru–Ru pairs at 3.61 Å, half at 6.22 Å, half at 7.19 Å and half at 7.21 Å", "energy_meV_per_magnetic_atom": -33}, {"order": "parallel spins", "energy_meV_per_magnetic_atom": 0}]}, "ground_state": {"method": "r²SCAN", "program": "dft", "energy_above_hull_meV_per_atom": 0}, "notes_on_the_results": {"notes": ["By their coarse meshes of k-points, the list's energies can be several meV off.", "Spins are opposed in all of the Ru–Ru pairs at 3.58 Å. The spins form alternating (100) layers, 3.6 Å apart. The pairs that O bridges at over 140° are Ru–O–Ru at 3.58 Å (145°), all opposed.", "This is the lowest state found from 11 collinear starts. The list's distances and energies, per Ru, are from rougher runs with fewer k-points, on the structure relaxed from parallel spins. With the two compared states relaxed and with the full k-points, this state lies 79 meV per Ru below parallel spins. The list leaves out further states, from −31 up.", "Without a U, the gap in r²SCAN of a compound with moments on an open d shell can be several times too narrow."]}}